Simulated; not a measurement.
{"formula": "RbCaP3O9", "space_group": "P-6c2", "property": "effective masses", "method": {"name": "r²SCAN without spin–orbit coupling or phonons, as the bare bands' conductivity masses, averaged over each edge's carriers at 300 K", "program": "The DFT code and BoltzTraP2 26.3.1", "known_error": "We have no test on bands as narrow as its holes', whose masses depend strongly on the functional, and whose real carriers often hop as small polarons, while in our tests the electrons' masses of 12 semiconductors were 8% off HSE06's."}, "notes": ["A carrier's mass is the harmonic mean over directions.", "The distance to the next band is the least at one k-point, among the states within 0.1 eV of the edge.", "The remaining notes are on the crystal's structure and ground state.", "The gap in r²SCAN is typically 20 to 30% too narrow, by our tests."], "structure": {"cell": {"a": 6.922, "c": 10.51}, "sites": [["Rb", "2a", 0, 0, 0], ["Ca", "2c", "1/3", "2/3", 0], ["P", "6k", 0.4456, 0.0637, 0.25], ["O", "6k", 0.4399, 0.2928, 0.25], ["O", "12l", 0.0541, 0.3992, 0.1285]], "relaxed_in": "r²SCAN", "starting_structure": "a guess, made by putting other elements into another crystal's structure, and relaxing or resizing it with learned potentials"}, "values": {"electron_mass_mₑ": 0.54, "electron_masses_by_direction_mₑ": {"in the ab plane": 0.53, "along c": 0.57}, "electron_density_of_states_mass_mₑ": 0.54, "effective_density_of_conduction_states_at_300_K_per_cm3": 9.9e+18, "conduction_bottom_at": "Γ", "distance_to_the_next_conduction_band_eV": 1.1, "hole_mass_mₑ": 4.6, "hole_masses_by_direction_mₑ": {"in the ab plane": 14, "along c": 1.9}, "hole_density_of_states_mass_mₑ": 9.1, "effective_density_of_valence_states_at_300_K_per_cm3": 6.9e+20, "valence_top_at": "K", "distance_to_the_next_valence_band_eV": 0.06}, "ground_state": {"method": "r²SCAN", "program": "dft", "energy_above_hull_meV_per_atom": 0, "magnetic_order": "none"}, "run_times": {"this_property": ["r²SCAN single point with band energies, 5 runs (28 atoms, 48 k-points): from 12 s (bands at 21 k-points) to 75 s (bands at 320 k-points) on 16 vCPUs (Intel Xeon), summing to 3.5 min.", "BoltzTraP2, band interpolation and Boltzmann transport (28 atoms, 7 bands, 240 irreducible k-points): 3 s on 4 vCPUs (AMD EPYC).", "Together these used 56 vCPU-minutes."]}}